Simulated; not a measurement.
{"formula": "Ca4GeI4", "space_group": "C2/m", "property": "effective masses", "method": {"name": "r²SCAN+rVV10 without spin–orbit coupling or phonons, as the bare bands' conductivity masses, averaged over each edge's carriers at 300 K", "program": "The DFT code and BoltzTraP2 26.3.1", "known_error": "In our tests against HSE06 with spin–orbit coupling, r²SCAN's mean masses were 8% off for the electrons of 12 semiconductors and 13% off for the holes of nine, which were mostly too light."}, "notes": ["A carrier's mass is the harmonic mean over directions.", "The distance to the next band is the least at one k-point, among the states within 0.1 eV of the edge.", "Coordinates of k are in the reciprocal axes of the conventional cell."], "caution": "The crystal's structure or ground state is in some doubt; see the notes after the results.", "structure": {"cell": {"a": 14.936, "b": 4.446, "c": 10.883, "beta": 120.13}, "sites": [["Ca", "4i", 0.18, 0, 0.2744], ["Ca", "4i", 0.4183, 0, 0.0866], ["Ge", "2a", 0, 0, 0], ["I", "4i", 0.1916, 0, 0.7949], ["I", "4i", 0.3919, 0, 0.5833]], "relaxed_in": "r²SCAN+rVV10", "starting_structure": "a guess, made by putting other elements into another crystal's structure, and relaxing or resizing it with learned potentials"}, "values": {"electron_mass_mₑ": 0.49, "electron_masses_by_direction_mₑ": {"along b": 0.38, "at 5° from [10−1]": 0.49, "at 20° from the normal to the ab plane": 0.68}, "electron_density_of_states_mass_mₑ": 0.86, "effective_density_of_conduction_states_at_300_K_per_cm3": 2e+19, "conduction_bottom_at": "zone-boundary point k = (1, 0, 0)", "distance_to_the_next_conduction_band_eV": 0.71, "hole_mass_mₑ": 0.87, "hole_masses_by_direction_mₑ": {"along b": 0.3, "at 10° from a": 9.8, "at 10° from the normal to the ab plane": 16}, "hole_density_of_states_mass_mₑ": 2.2, "effective_density_of_valence_states_at_300_K_per_cm3": 8e+19, "valence_top_at": "Γ", "distance_to_the_next_valence_band_eV": 0.72}, "ground_state": {"method": "r²SCAN+rVV10", "program": "dft", "energy_above_hull_meV_per_atom": 0, "magnetic_order": "none"}, "notes_on_the_results": {"notes": ["The remaining notes are on the crystal's structure and ground state.", "At its size, the gap in r²SCAN+rVV10 is typically 20 to 40% too narrow, by our tests, and can be under half the real one."]}, "run_times": {"this_property": ["r²SCAN+rVV10 single point with band energies, 6 runs (9 atoms, 81 k-points): from 9 s (bands at 55 k-points) to 36 s (bands at 320 k-points) on 16 vCPUs, summing to 2.0 min.", "BoltzTraP2, band interpolation and Boltzmann transport (9 atoms, 2 bands, 624 irreducible k-points): 26 s on 4 vCPUs (AMD EPYC).", "Together these used 34 vCPU-minutes."]}}